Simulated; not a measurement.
{"material": "Cc Cu₂GeSe₃(010) on Pnma LaInO₃(100)", "family": "junctions of semiconductors and insulators", "design": {"substrate": "LaInO3", "film": "Cu2GeSe3", "fit": 1}, "method": "One abrupt interface between two stoichiometric slabs in vacuum, at 0 K, with the film strained to the substrate. Indices are on the axes of each space group's standard setting. Each crystal was relaxed beforehand in r²SCAN+rVV10 in VASP. The learned potential PET-MAD ranked its faces and endings, and with D3 chose the arrangement, and but for magnetic metals and some other magnets set the film's thinning and inner displacements and each slab's far face, which DFT holds as they are. r²SCAN+rVV10 in our DFT code (PAW, 480 eV, dipole correction) relaxed up to 6 Å on each side of the interface, and the same atoms of each slab alone, for up to three pairs of endings. The values are those of the pair with the highest work of separation less the cost of its two cuts, which is the potential's less what the bare slabs gain in DFT. Band edges are those of the unstrained bulk crystals in HSE06, plus any spin–orbit shift from r²SCAN in VASP, lined up by the atoms' potentials in each slab's middle, and followed to the interface along any field there.", "check_against_measurements": {"summary": "The valence offsets were compared with published measurements on 103 pairs, whatever face was measured, and the conduction offsets on 40, many of them derived from measured gaps. They were 0.91 and 0.93 eV off (root mean square). Half of the valence offsets were within 0.38 eV, but 19 missed by over 1 eV, and the worst by 3.9 eV. Sorted afterwards, those with a face that is said to be made neutral by a partly filled plane, or with a warning of a field, did no better than predicting no change, and those with a gap of over 6 eV were about 1.2 eV off. The work and the dipole are unchecked. About a fifth of the library was added after this comparison: most of its magnets, ordered alloys and semimetals, every crystal of over 24 atoms, and those with Pr, Nd or a noble gas.", "properties": {"valence offset": {"bar": "missed, with a mean error in a change of 0.92 eV, against a bar of 0.35 and 1.76 for predicting no change", "least_change_taken_as_resolved": "0.95 eV"}, "conduction offset": {"bar": "missed, with a mean error in a change of 0.70 eV, against a bar of 0.35 and 1.42 for predicting no change", "least_change_taken_as_resolved": "0.95 eV"}}}, "known_limit": "Our DFT code often warns that a k-mesh, which is shifted off Γ, lacks the crystal's symmetry. For 107 bulk crystals with that warning, the HSE06 gaps were within 0.1 eV of VASP's. Its effect on the slabs is untested.", "warnings": ["Nothing tests how far the two crystals would react in time, or whether this interface could be grown. Other faces, endings or oxygen contents can give very different values."], "substrate": {"formula": "LaInO3", "space_group": "Pnma", "lattice_lengths_A": [5.941, 8.227, 5.723], "face": "(100)", "cells_in_the_ending": 1, "outer_planes_before_relaxing": "O₂, LaO at 0.9 Å, In₂O at 1.3 Å, La at 1.5 Å", "on_the_relaxed_bare_face": "each element's outermost atom lies at a depth of 0.0 Å for O, 0.7 Å for La and 0.9 Å for In", "hse06_gap_eV": 4.35, "r2scan_rvv10_gap_without_spin_orbit_coupling_eV": 3.51, "spin_orbit_coupling_included": true, "bare_ionisation_energy_eV": 6.87, "bare_electron_affinity_eV": 2.52}, "film": {"formula": "Cu2GeSe3", "space_group": "Cc", "lattice_lengths_A": [6.754, 11.783, 6.797], "face": "(010)", "cells_in_the_ending": 1, "outer_planes_before_relaxing": "CuGeSe₂, Cu₂Se₂ at 1.9 Å", "on_the_relaxed_bare_face": "each element's outermost atom lies at a depth of 0.0 Å for Se, 0.7 Å for Cu and 0.7 Å for Ge", "note": "The lattice lengths are the unstrained crystal's, and the bare levels the strained film's.", "hse06_gap_eV": 0.48, "r2scan_rvv10_gap_without_spin_orbit_coupling_eV": 0.08, "spin_orbit_coupling_included": true, "bare_ionisation_energy_eV": 5.35, "bare_electron_affinity_eV": 4.87}, "fit": "2 cells of Cu₂GeSe₃(010) on 2 of LaInO₃(100), with [101] along [010], in 94.2 Å² and 236 atoms; the film is strained by +4.8% and +3.6% in the plane and −2.9% along its normal", "values": {"valence_offset_eV": 2.87, "conduction_offset_eV": -1.0, "work_of_separation_J_per_m2": 1.2, "shortest_distance_across_A": 1.83, "interface_dipole_eV": 1.35, "alignment": "straddling (type I), with the lower conduction edge in Cu₂GeSe₃ and the higher valence edge in Cu₂GeSe₃"}, "standard_errors": {}, "definitions": {"valence_offset_eV": "The film's valence edge less the substrate's.", "conduction_offset_eV": "The film's conduction edge less the substrate's.", "work_of_separation_J_per_m2": "The energy to part the interface into two relaxed slabs, with the film still strained.", "shortest_distance_across_A": "The shortest distance between an atom of the substrate and one of the film.", "interface_dipole_eV": "How far joining raises the film's levels against the substrate's, from where a common vacuum level puts them."}, "search": ["the learned potential PET-MAD, with D3's dispersion, relaxed 32 placings, and has a work of separation of 1.20 J/m² for this one", "LaInO₃ ends, before relaxing and in one cell of its face, in O₂, LaO at 0.9 Å, In₂O at 1.3 Å, La at 1.5 Å", "Cu₂GeSe₃ ends, before relaxing and in one cell of its face, in CuGeSe₂, Cu₂Se₂ at 1.9 Å"], "other_endings": [], "bonding": "shortest distance across 1.83 Å (Ge–O, the film's atom first); contacts within 1.17 times their covalent radii and 0.7 Å of both atoms' shortest: Ge–O 2.1 per nm² at 1.83 Å, Cu–O 2.1 per nm² at 2.02 Å, Se–La 4.2 per nm² at 3.00–3.27 Å", "structure": {"cell_A": [[0.0, 8.227, 0.0], [-11.447, 0.0, 0.0], [0.0, 0.0, 56.0]], "symbols": "O O La O In In O La O O O O La O In In O La O O O O La O In In O La O O O O La O In In O La O O O O La O In In O La O O O O La O In In O La O O O O La O In In O La O O O O La O In In O La O O O O La O In In O La O O O O La O In In O La O O O O La O In In O La O O O O La O In In O La O O O O La O In In O La O O O O La O In In O La O O Se Se Cu Ge Cu Se Se Cu Ge Cu Se Se Se Se Cu Ge Cu Se Se Cu Ge Cu Se Se Se Se Cu Ge Cu Se Se Cu Ge Cu Se Se Se Se Cu Ge Cu Se Se Cu Ge Cu Se Se Se Se Cu Ge Cu Se Se Cu Ge Cu Se Se Se Se Cu Ge Cu Se Se Cu Ge Cu Se Se Se Se Cu Ge Cu Se Se Cu Ge Cu Se Se Se Se Cu Ge Cu Se Se Cu Ge Cu Se Se", "substrate_atoms": 140, "positions_from_the_learned_potential_A": [[-1.95, 3.97, 6.8], [-1.94, 0.14, 6.81], [-2.71, 6.17, 7.47], [-5.07, 2.06, 7.4], [-5.81, 0.11, 7.75], [-5.81, 4.0, 7.75], [-0.41, 6.17, 7.84], [-2.79, 2.06, 7.87], [-4.03, 4.6, 8.81], [-4.03, 7.74, 8.81], [-1.07, 3.68, 9.6], [-1.06, 0.43, 9.6], [-5.6, 6.17, 10.29], [-3.51, 2.06, 10.33], [-2.88, 0.02, 10.63], [-2.88, 4.09, 10.63], [-2.26, 6.17, 10.8], [-0.09, 2.06, 11.01], [-4.6, 4.61, 11.83], [-4.6, 7.73, 11.83], [-1.74, 3.62, 12.44], [-1.74, 0.5, 12.44], [-2.95, 6.17, 13.31], [-5.07, 2.06, 13.35], [-5.72, 0.0, 13.62], [-5.72, 4.11, 13.62], [-0.65, 6.17, 13.89], [-2.77, 2.06, 13.94], [-3.98, 4.61, 14.8], [-3.98, 7.73, 14.8], [-1.12, 3.62, 15.41], [-1.12, 0.5, 15.41], [-5.63, 6.17, 16.28], [-3.52, 2.06, 16.32], [-2.86, 0.0, 16.59], [-2.86, 4.11, 16.59], [-2.21, 6.17, 16.86], [-0.09, 2.06, 16.91], [-4.6, 4.61, 17.77], [-4.6, 7.73, 17.77], [-1.74, 3.62, 18.39], [-1.74, 0.5, 18.39], [-2.95, 6.17, 19.25], [-5.07, 2.06, 19.29], [-5.72, 0.0, 19.56], [-5.72, 4.11, 19.56], [-0.65, 6.17, 19.83], [-2.77, 2.06, 19.88], [-3.98, 4.61, 20.74], [-3.98, 7.73, 20.74], [-1.12, 3.58, 21.33], [-1.13, 0.49, 21.34], [-5.64, 6.16, 22.29], [-3.44, 2.04, 22.4], [-2.84, 8.2, 22.5], [-2.85, 4.13, 22.47], [-2.25, 6.16, 22.76], [-0.09, 2.03, 22.83], [-4.64, 4.44, 23.6], [-4.53, 7.78, 23.71], [-1.72, 3.72, 24.3], [-1.72, 0.43, 24.36], [-2.89, 6.11, 25.17], [-5.32, 2.01, 25.25], [-5.69, 8.17, 25.46], [-5.72, 4.17, 25.51], [-0.51, 6.15, 25.21], [-3.0, 2.14, 25.48], [-3.84, 4.29, 26.35], [-3.86, 8.05, 26.59], [-7.67, 3.97, 6.8], [-7.67, 0.14, 6.81], [-8.44, 6.17, 7.47], [-10.79, 2.06, 7.4], [-0.09, 0.11, 7.75], [-0.09, 4.0, 7.75], [-6.13, 6.17, 7.84], [-8.52, 2.06, 7.87], [-9.75, 4.6, 8.81], [-9.75, 7.74, 8.81], [-6.79, 3.68, 9.6], [-6.79, 0.43, 9.6], [-11.32, 6.17, 10.29], [-9.23, 2.06, 10.33], [-8.61, 0.02, 10.63], [-8.61, 4.09, 10.63], [-7.98, 6.17, 10.8], [-5.81, 2.06, 11.01], [-10.33, 4.61, 11.83], [-10.33, 7.73, 11.83], [-7.46, 3.62, 12.44], [-7.46, 0.5, 12.44], [-8.67, 6.17, 13.31], [-10.79, 2.06, 13.35], [0.0, 0.0, 13.62], [0.0, 4.11, 13.62], [-6.38, 6.17, 13.89], [-8.5, 2.06, 13.94], [-9.71, 4.61, 14.8], [-9.71, 7.73, 14.8], [-6.84, 3.62, 15.41], [-6.84, 0.5, 15.41], [-11.36, 6.17, 16.28], [-9.24, 2.06, 16.32], [-8.59, 0.0, 16.59], [-8.59, 4.11, 16.59], [-7.93, 6.17, 16.86], [-5.81, 2.06, 16.91], [-10.33, 4.61, 17.77], [-10.33, 7.73, 17.77], [-7.46, 3.62, 18.39], [-7.46, 0.5, 18.39], [-8.67, 6.17, 19.25], [-10.79, 2.06, 19.29], [0.0, 0.0, 19.56], [0.0, 4.11, 19.56], [-6.38, 6.17, 19.83], [-8.5, 2.06, 19.88], [-9.71, 4.61, 20.74], [-9.71, 7.73, 20.74], [-6.85, 3.62, 21.34], [-6.85, 0.53, 21.33], [-11.36, 6.18, 22.3], [-9.17, 2.07, 22.4], [-8.57, 8.21, 22.47], [-8.56, 4.14, 22.5], [-7.97, 6.18, 22.76], [-5.81, 2.08, 22.83], [-10.25, 4.54, 23.71], [-10.36, 7.91, 23.6], [-7.44, 3.68, 24.36], [-7.44, 0.4, 24.3], [-8.61, 6.23, 25.18], [-11.06, 2.11, 25.26], [-0.0, 8.17, 25.51], [-11.41, 4.18, 25.46], [-6.24, 6.19, 25.24], [-8.73, 1.98, 25.46], [-9.58, 4.29, 26.59], [-9.57, 8.05, 26.35], [-10.29, 8.17, 49.11], [-10.29, 4.2, 49.2], [-11.24, 2.1, 48.47], [-11.32, 6.17, 48.47], [-8.89, 4.13, 47.21], [-1.84, 6.19, 47.2], [-7.51, 6.16, 47.16], [-3.1, 4.1, 47.18], [-0.3, 2.15, 45.3], [-0.31, 6.05, 45.31], [-10.36, 8.21, 45.27], [-10.31, 4.09, 45.25], [-1.71, 6.15, 43.32], [-7.48, 6.13, 43.31], [-8.86, 4.01, 43.34], [-3.14, 4.2, 43.31], [-0.19, 2.03, 41.45], [-10.34, 8.2, 41.43], [-10.34, 4.09, 41.45], [-0.2, 6.14, 41.43], [-8.87, 4.2, 39.57], [-3.14, 4.01, 39.53], [-1.76, 6.13, 39.57], [-7.43, 6.15, 39.56], [-10.3, 8.21, 37.6], [-10.34, 4.07, 37.59], [-0.28, 1.96, 37.62], [-0.28, 6.25, 37.59], [-8.78, 4.08, 35.73], [-1.75, 6.15, 35.71], [-7.48, 6.15, 35.73], [-3.06, 4.09, 35.71], [-0.28, 2.14, 33.85], [-0.28, 6.06, 33.81], [-10.35, 8.19, 33.85], [-10.3, 4.09, 33.84], [-1.73, 6.16, 31.92], [-7.5, 6.13, 31.89], [-8.9, 4.0, 31.89], [-3.14, 4.21, 31.85], [-0.17, 2.01, 30.07], [-10.3, 8.22, 29.97], [-10.42, 4.11, 30.02], [-0.17, 6.21, 30.08], [-8.85, 4.22, 28.26], [-2.94, 4.12, 28.17], [-1.66, 6.25, 28.17], [-7.41, 6.1, 28.21], [-4.56, 4.06, 49.11], [-4.57, 0.09, 49.2], [-5.52, 6.21, 48.47], [-5.6, 2.06, 48.47], [-3.16, 0.01, 47.21], [-7.57, 2.08, 47.2], [-1.78, 2.05, 47.16], [-8.82, 8.21, 47.18], [-6.02, 6.26, 45.3], [-6.03, 1.93, 45.31], [-4.64, 4.09, 45.27], [-4.59, 8.21, 45.25], [-7.43, 2.04, 43.32], [-1.76, 2.02, 43.31], [-3.14, 8.13, 43.34], [-8.87, 0.08, 43.31], [-5.92, 6.14, 41.45], [-4.61, 4.09, 41.43], [-4.62, 8.21, 41.45], [-5.92, 2.03, 41.43], [-3.14, 0.08, 39.57], [-8.86, 8.12, 39.53], [-7.49, 2.02, 39.57], [-1.71, 2.03, 39.56], [-4.57, 4.09, 37.6], [-4.62, 8.19, 37.59], [-6.0, 6.07, 37.62], [-6.0, 2.14, 37.59], [-3.06, 8.2, 35.73], [-7.48, 2.03, 35.71], [-1.76, 2.04, 35.73], [-8.78, 8.2, 35.71], [-6.0, 6.25, 33.85], [-6.0, 1.95, 33.81], [-4.62, 4.08, 33.85], [-4.57, 8.2, 33.84], [-7.44, 2.06, 31.9], [-1.78, 2.02, 31.89], [-3.19, 8.09, 31.88], [-8.86, 0.1, 31.85], [-5.87, 6.11, 30.08], [-4.57, 4.09, 29.96], [-4.7, 8.23, 30.01], [-5.91, 2.08, 30.05], [-3.13, 8.12, 28.26], [-8.67, 0.03, 28.17], [-7.41, 2.22, 28.12], [-1.7, 1.91, 28.15]], "relaxed_positions_A": [[-1.95, 3.97, 6.8], [-1.94, 0.14, 6.81], [-2.71, 6.17, 7.47], [-5.07, 2.06, 7.4], [-5.81, 0.11, 7.75], [-5.81, 4.0, 7.75], [-0.41, 6.17, 7.84], [-2.79, 2.06, 7.87], [-4.03, 4.6, 8.81], [-4.03, 7.74, 8.81], [-1.07, 3.68, 9.6], [-1.06, 0.43, 9.6], [-5.6, 6.17, 10.29], [-3.51, 2.06, 10.33], [-2.88, 0.02, 10.63], [-2.88, 4.09, 10.63], [-2.26, 6.17, 10.8], [-0.09, 2.06, 11.01], [-4.6, 4.61, 11.83], [-4.6, 7.73, 11.83], [-1.74, 3.62, 12.44], [-1.74, 0.5, 12.44], [-2.95, 6.17, 13.31], [-5.07, 2.06, 13.35], [-5.72, 0.0, 13.62], [-5.72, 4.11, 13.62], [-0.65, 6.17, 13.89], [-2.77, 2.06, 13.94], [-3.98, 4.61, 14.8], [-3.98, 7.73, 14.8], [-1.12, 3.62, 15.41], [-1.12, 0.5, 15.41], [-5.63, 6.17, 16.28], [-3.52, 2.06, 16.32], [-2.86, 0.0, 16.59], [-2.86, 4.11, 16.59], [-2.21, 6.17, 16.86], [-0.09, 2.06, 16.91], [-4.6, 4.61, 17.77], [-4.6, 7.73, 17.77], [-1.74, 3.62, 18.39], [-1.74, 0.5, 18.39], [-2.95, 6.17, 19.25], [-5.07, 2.06, 19.29], [-5.72, 0.0, 19.56], [-5.72, 4.11, 19.56], [-0.65, 6.17, 19.83], [-2.77, 2.06, 19.88], [-3.98, 4.61, 20.74], [-3.98, 7.73, 20.74], [-1.13, 3.59, 21.33], [-1.13, 0.49, 21.34], [-5.64, 6.15, 22.32], [-3.45, 2.04, 22.38], [-2.84, 8.2, 22.51], [-2.85, 4.13, 22.48], [-2.26, 6.16, 22.75], [-0.08, 2.03, 22.83], [-4.62, 4.44, 23.63], [-4.52, 7.78, 23.72], [-1.71, 3.72, 24.3], [-1.71, 0.46, 24.33], [-2.9, 6.1, 25.17], [-5.31, 2.0, 25.24], [-5.69, 8.15, 25.48], [-5.74, 4.15, 25.54], [-0.52, 6.16, 25.18], [-2.99, 2.13, 25.47], [-3.83, 4.28, 26.36], [-3.84, 8.04, 26.6], [-7.67, 3.97, 6.8], [-7.67, 0.14, 6.81], [-8.44, 6.17, 7.47], [-10.79, 2.06, 7.4], [-0.09, 0.11, 7.75], [-0.09, 4.0, 7.75], [-6.13, 6.17, 7.84], [-8.52, 2.06, 7.87], [-9.75, 4.6, 8.81], [-9.75, 7.74, 8.81], [-6.79, 3.68, 9.6], [-6.79, 0.43, 9.6], [-11.32, 6.17, 10.29], [-9.23, 2.06, 10.33], [-8.61, 0.02, 10.63], [-8.61, 4.09, 10.63], [-7.98, 6.17, 10.8], [-5.81, 2.06, 11.01], [-10.33, 4.61, 11.83], [-10.33, 7.73, 11.83], [-7.46, 3.62, 12.44], [-7.46, 0.5, 12.44], [-8.67, 6.17, 13.31], [-10.79, 2.06, 13.35], [0.0, 0.0, 13.62], [0.0, 4.11, 13.62], [-6.38, 6.17, 13.89], [-8.5, 2.06, 13.94], [-9.71, 4.61, 14.8], [-9.71, 7.73, 14.8], [-6.84, 3.62, 15.41], [-6.84, 0.5, 15.41], [-11.36, 6.17, 16.28], [-9.24, 2.06, 16.32], [-8.59, 0.0, 16.59], [-8.59, 4.11, 16.59], [-7.93, 6.17, 16.86], [-5.81, 2.06, 16.91], [-10.33, 4.61, 17.77], [-10.33, 7.73, 17.77], [-7.46, 3.62, 18.39], [-7.46, 0.5, 18.39], [-8.67, 6.17, 19.25], [-10.79, 2.06, 19.29], [0.0, 0.0, 19.56], [0.0, 4.11, 19.56], [-6.38, 6.17, 19.83], [-8.5, 2.06, 19.88], [-9.71, 4.61, 20.74], [-9.71, 7.73, 20.74], [-6.85, 3.62, 21.33], [-6.85, 0.52, 21.33], [-11.37, 6.19, 22.32], [-9.17, 2.07, 22.38], [-8.57, 8.21, 22.48], [-8.56, 4.14, 22.5], [-7.98, 6.18, 22.75], [-5.81, 2.08, 22.83], [-10.24, 4.55, 23.72], [-10.34, 7.91, 23.63], [-7.43, 3.65, 24.33], [-7.43, 0.39, 24.3], [-8.62, 6.24, 25.18], [-11.05, 2.11, 25.25], [-0.02, 8.18, 25.54], [-11.41, 4.19, 25.48], [-6.25, 6.17, 25.21], [-8.73, 1.98, 25.45], [-9.57, 4.3, 26.6], [-9.56, 8.06, 26.36], [-10.23, 8.19, 49.11], [-10.23, 4.21, 49.19], [-11.18, 2.11, 48.47], [-11.27, 6.18, 48.47], [-8.83, 4.14, 47.21], [-1.79, 6.2, 47.2], [-7.45, 6.17, 47.16], [-3.04, 4.11, 47.17], [-0.24, 2.16, 45.3], [-0.25, 6.06, 45.31], [-10.31, 8.22, 45.27], [-10.25, 4.11, 45.25], [-1.65, 6.16, 43.32], [-7.43, 6.14, 43.31], [-8.8, 4.02, 43.34], [-3.09, 4.21, 43.31], [-0.14, 2.04, 41.44], [-10.28, 8.22, 41.43], [-10.28, 4.1, 41.44], [-0.14, 6.16, 41.43], [-8.81, 4.21, 39.57], [-3.09, 4.02, 39.53], [-1.71, 6.14, 39.57], [-7.38, 6.16, 39.55], [-10.24, 8.22, 37.6], [-10.29, 4.09, 37.59], [-0.22, 1.97, 37.62], [-0.22, 6.27, 37.59], [-8.72, 4.1, 35.72], [-1.7, 6.16, 35.71], [-7.42, 6.16, 35.72], [-3.0, 4.1, 35.71], [-0.22, 2.15, 33.85], [-0.22, 6.07, 33.81], [-10.29, 8.2, 33.85], [-10.24, 4.1, 33.83], [-1.67, 6.19, 31.91], [-7.44, 6.13, 31.88], [-8.82, 4.05, 31.89], [-3.07, 4.22, 31.86], [-0.11, 2.0, 30.06], [-10.22, 8.22, 29.96], [-10.37, 4.12, 30.01], [-0.11, 6.22, 30.08], [-8.81, 4.22, 28.25], [-2.88, 4.13, 28.14], [-1.59, 6.25, 28.15], [-7.35, 6.1, 28.19], [-4.51, 4.07, 49.11], [-4.51, 0.1, 49.19], [-5.46, 6.22, 48.47], [-5.54, 2.07, 48.47], [-3.11, 0.02, 47.21], [-7.51, 2.09, 47.2], [-1.73, 2.06, 47.16], [-8.77, 8.23, 47.17], [-5.97, 6.28, 45.3], [-5.98, 1.95, 45.31], [-4.58, 4.11, 45.27], [-4.53, 8.22, 45.25], [-7.38, 2.05, 43.32], [-1.7, 2.03, 43.31], [-3.08, 8.14, 43.34], [-8.81, 0.1, 43.31], [-5.86, 6.15, 41.44], [-4.56, 4.1, 41.43], [-4.56, 8.22, 41.44], [-5.86, 2.04, 41.43], [-3.09, 0.09, 39.57], [-8.81, 8.13, 39.53], [-7.43, 2.03, 39.57], [-1.65, 2.05, 39.55], [-4.52, 4.1, 37.6], [-4.56, 8.2, 37.59], [-5.94, 6.08, 37.62], [-5.95, 2.15, 37.59], [-3.0, 8.21, 35.72], [-7.42, 2.05, 35.71], [-1.7, 2.05, 35.72], [-8.73, 8.21, 35.71], [-5.95, 6.26, 33.85], [-5.95, 1.96, 33.81], [-4.57, 4.09, 33.85], [-4.52, 8.22, 33.83], [-7.38, 2.08, 31.9], [-1.72, 2.02, 31.87], [-3.1, 8.16, 31.89], [-8.79, 0.11, 31.86], [-5.81, 6.1, 30.07], [-4.49, 4.09, 29.95], [-4.65, 8.22, 30.01], [-5.85, 2.09, 30.05], [-3.08, 8.1, 28.25], [-8.61, 0.03, 28.14], [-7.34, 2.25, 28.1], [-1.64, 1.87, 28.13]], "largest_force_eV_per_A": 0.074}, "run_times": ["structure search with the learned potential PET-MAD and D3 (236 atoms): 457 s on 16 vCPUs (AMD EPYC).", "r²SCAN+rVV10 potentials and edges of a bulk crystal in our DFT code, 2 runs (12 to 20 atoms): 13 to 21 s each on 16 vCPUs (AMD EPYC).", "HSE06 band edges of a bulk crystal in our DFT code (20 atoms): 16 s on 60 vCPUs (AMD EPYC).", "HSE06 band edges of a bulk crystal in our DFT code (12 atoms): 28 s on 16 vCPUs (AMD EPYC).", "r²SCAN+rVV10 relaxation of a slab in our DFT code, 3 runs (96 to 236 atoms): 214 to 1,498 s each on 16 vCPUs (Intel Xeon).", "r²SCAN+rVV10 single point of a slab in our DFT code, 3 runs (96 to 236 atoms): 137 to 1,139 s each on 16 vCPUs (Intel Xeon)."]}